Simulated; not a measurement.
{"material": "I4/mcm CuAl₂(211) on F-43m CdTe(110)", "family": "metals on semiconductors and insulators", "design": {"substrate": "CdTe", "film": "CuAl2", "fit": 1}, "method": "One abrupt interface between two stoichiometric slabs in vacuum, at 0 K, with the film strained to the substrate. Indices are on the axes of each space group's standard setting. Each crystal was relaxed beforehand in r²SCAN+rVV10 in VASP. The learned potential PET-MAD ranked its faces and endings, and with D3 chose the arrangement, and but for magnetic metals and some other magnets set the film's thinning and inner displacements and each slab's far face, which DFT holds as they are. r²SCAN+rVV10 in our DFT code (PAW, 480 eV, dipole correction) relaxed up to 6 Å on each side of the interface, and the same atoms of each slab alone, for up to three pairs of endings. The values are those of the pair with the highest work of separation less the cost of its two cuts, which is the potential's less what the bare slabs gain in DFT. Band edges are those of the unstrained bulk crystals in HSE06, plus any spin–orbit shift from r²SCAN in VASP, lined up by the atoms' potentials in each slab's middle, and followed to the interface along any field there.", "check_against_measurements": {"summary": "The barriers were compared with published measurements on 249 pairs, whatever face was measured and with a pair's two barriers related by its measured gap, and were 0.45 eV off for electrons and 0.53 for holes (root mean square), with the largest misses on wide gaps. Their differences between two substrates under one metal beat predicting none, though for electrons only narrowly without the gaps of over 5 eV, but those between two metals on one substrate didn't: they were 0.44 eV off against 0.38, though 70% of those measured at 0.2 eV or more had the right sign. The works were compared with those of 62 pairs, mostly from liquid drops on ceramics or glass and then raised by 28% (the median by which the solid metals' calculated surface energies exceed their liquids' measured surface tensions), and were 0.76 J/m² too high on average, most of all on nitrides, SiC and diamond, and their differences were worse than predicting none (1.04 against 0.54 J/m²). The dipole is unchecked. Where two metals' barriers were calculated to differ by 0.65 eV or more, the measured difference was typically a third of that, so a ranking of metals is the calculation's, and may not hold in real contacts. The 25 electron barriers that were calculated at 0.6 eV or less, with 1.5 eV or more for holes, were 0.5 eV too low on average. About a fifth of the library was added after this comparison: most of its magnets, ordered alloys and semimetals, every crystal of over 24 atoms, and those with Pr, Nd or a noble gas. Eleven electron barriers with those metals, seven of them Cr's, were then 0.77 eV off, or 0.43 without Cr on BN, which was 2.2 eV too low. Three more were stopped unfinished.", "properties": {"electron barrier": {"bar": "missed, with an error in a change of substrate of 0.63 eV, against a bar of 0.40 and 1.31 for predicting no change", "least_change_taken_as_resolved": "0.65 eV"}, "hole barrier": {"bar": "missed, with an error in a change of substrate of 0.80 eV, against a bar of 0.40 and 1.71 for predicting no change", "least_change_taken_as_resolved": "0.8 eV"}}, "failed": {"a barrier's change between two metals on one substrate": "an error of 0.44 eV, against a bar of 0.40 and 0.38 for predicting no change", "work of separation": "an error in a change of 1.04 J/m², against a bar of 0.45 and 0.54 for predicting no change"}}, "known_limit": "Against measurements of liquid metals on crystals with a gap, this method's works of separation did worse than predicting no change. They are those of ideal, clean faces, and can be many times the measured ones, above all on diamond, SiC and nitrides. Our DFT code often warns that a k-mesh, which is shifted off Γ, lacks the crystal's symmetry. For 107 bulk crystals with that warning, the HSE06 gaps were within 0.1 eV of VASP's. Its effect on the slabs is untested.", "warnings": ["Nothing tests how far the two crystals would react in time, or whether this interface could be grown. Other faces, endings or oxygen contents can give very different values."], "caution": "Some of these results are doubtful; see the notes after them.", "substrate": {"formula": "CdTe", "space_group": "F-43m", "lattice_lengths_A": [6.527, 6.527, 6.527], "face": "(110)", "cells_in_the_ending": 1, "outer_planes_before_relaxing": "CdTe, CdTe at 2.3 Å", "on_the_relaxed_bare_face": "each element's outermost atom lies at a depth of 0.0 Å for Te and 0.8 Å for Cd", "hse06_gap_eV": 1.29, "r2scan_rvv10_gap_without_spin_orbit_coupling_eV": 1.17, "spin_orbit_coupling_included": true, "bare_ionisation_energy_eV": 5.45, "bare_electron_affinity_eV": 4.16}, "film": {"formula": "CuAl2", "space_group": "I4/mcm", "lattice_lengths_A": [5.99, 5.99, 4.791], "face": "(211)", "cells_in_the_ending": 1, "outer_planes_before_relaxing": "CuAl, Al₂ at 0.6 Å, CuAl at 1.1 Å, CuAl at 2.4 Å", "on_the_relaxed_bare_face": "each element's outermost atom lies at a depth of 0.0 Å for Cu and 0.4 Å for Al", "note": "The lattice lengths are the unstrained crystal's, and the bare levels the strained film's.", "bare_work_function_eV": 4.27}, "fit": "4 cells of CuAl₂(211) on 5 of CdTe(110), with [10-2] along [1-11], in 150.6 Å² and 220 atoms; the film is strained by +3.8% and −1.3% in the plane and −0.9% along its normal", "values": {"electron_barrier_eV": 0.07, "hole_barrier_eV": 1.22, "work_of_separation_J_per_m2": 0.79, "shortest_distance_across_A": 2.54, "interface_dipole_eV": 0.04}, "standard_errors": {"electron_barrier_eV": 0.2, "hole_barrier_eV": 0.2, "interface_dipole_eV": 0.2}, "definitions": {"electron_barrier_eV": "The substrate's conduction edge less the Fermi level.", "hole_barrier_eV": "The Fermi level less the substrate's valence edge.", "work_of_separation_J_per_m2": "The energy to part the interface into two relaxed slabs, with the film still strained.", "shortest_distance_across_A": "The shortest distance between an atom of the substrate and one of the film.", "interface_dipole_eV": "How far joining raises the film's levels against the substrate's, from where a common vacuum level puts them.", "standard_errors": "Rough allowances for tied endings, a field in a slab, charge in r²SCAN's bands or a semimetal's gap on the k-mesh. They aren't statistical, and leave out the method's own error."}, "search": ["the learned potential PET-MAD, with D3's dispersion, relaxed 32 placings, and has a work of separation of 0.87 J/m² for this one", "CdTe ends, before relaxing and in one cell of its face, in CdTe, CdTe at 2.3 Å", "CuAl₂ ends, before relaxing and in one cell of its face, in CuAl, Al₂ at 0.6 Å, CuAl at 1.1 Å, CuAl at 2.4 Å"], "other_endings": [], "bonding": "shortest distance across 2.54 Å (Cu–Cd, the film's atom first); contacts within 1.17 times their covalent radii and 0.7 Å of both atoms' shortest: Cu–Cd 4.6 per nm² at 2.54–3.17 Å, Cu–Te 2.7 per nm² at 2.60–2.96 Å, Al–Te 5.3 per nm² at 2.72–2.96 Å, Al–Cd 5.3 per nm² at 2.74–3.07 Å", "structure": {"cell_A": [[-9.23, 6.527, 0.0], [-4.615, -13.054, 0.0], [0.0, 0.0, 48.0]], "symbols": "Cd Te Cd Te Cd Te Cd Te Cd Te Cd Te Cd Te Cd Te Cd Te Cd Te Cd Te Cd Te Cd Te Cd Te Cd Te Cd Te Cd Te Cd Te Cd Te Cd Te Cd Te Cd Te Cd Te Cd Te Cd Te Cd Te Cd Te Cd Te Cd Te Cd Te Cd Te Cd Te Cd Te Cd Te Cd Te Cd Te Cd Te Cd Te Cd Te Cd Te Cd Te Cd Te Cd Te Cd Te Cd Te Cd Te Cd Te Cd Te Cd Te Cd Te Cu Al Al Al Al Cu Cu Al Al Al Al Cu Cu Al Al Al Al Cu Cu Al Al Al Al Cu Cu Al Al Al Al Cu Cu Al Al Al Al Cu Cu Al Al Al Al Cu Cu Al Al Al Al Cu Cu Al Al Al Al Cu Cu Al Al Al Al Cu Cu Al Al Al Al Cu Cu Al Al Al Al Cu Cu Al Al Al Al Cu Cu Al Al Al Al Cu Cu Al Al Al Al Cu Cu Al Al Al Al Cu Cu Al Al Al Al Cu Cu Al Al Al Al Cu Cu Al Al Al Al Cu Cu Al Al Al Al Cu", "substrate_atoms": 100, "positions_from_the_learned_potential_A": [[-6.93, -2.79, 8.26], [-9.23, -1.49, 7.45], [-9.23, -6.6, 9.87], [-6.93, -4.95, 10.0], [-6.92, -3.26, 12.26], [-9.23, -1.63, 12.26], [-9.23, -0.0, 14.57], [-6.92, -4.9, 14.57], [-6.92, -3.26, 16.88], [-9.23, -1.63, 16.88], [-9.23, -6.53, 19.18], [-6.92, -4.9, 19.18], [-6.92, -3.26, 21.49], [-9.23, -1.63, 21.49], [-9.23, -6.53, 23.8], [-6.92, -4.9, 23.8], [-7.01, -3.4, 26.19], [-9.19, -1.6, 26.16], [-10.33, -8.28, 28.8], [-7.59, -4.96, 28.64], [-6.93, 3.73, 8.26], [-9.23, 5.04, 7.45], [-9.23, -0.07, 9.87], [-6.93, 1.58, 10.0], [-6.92, 3.26, 12.26], [-9.23, 4.9, 12.26], [-9.23, 6.53, 14.57], [-6.92, 1.63, 14.57], [-6.92, 3.26, 16.88], [-9.23, 4.9, 16.88], [-9.23, -0.0, 19.18], [-6.92, 1.63, 19.18], [-6.92, 3.26, 21.49], [-9.23, 4.9, 21.49], [-9.23, -0.0, 23.8], [-6.92, 1.63, 23.8], [-6.74, 3.48, 25.81], [-9.13, 4.89, 26.07], [-8.81, -0.1, 28.53], [-6.53, 1.6, 28.02], [-2.31, -2.79, 8.26], [-4.62, -1.49, 7.45], [-4.62, -6.6, 9.87], [-2.31, -4.95, 10.0], [-2.31, -3.26, 12.26], [-4.62, -1.63, 12.26], [-4.62, -0.0, 14.57], [-2.31, -4.9, 14.57], [-2.31, -3.26, 16.88], [-4.62, -1.63, 16.88], [-4.62, -6.53, 19.18], [-2.31, -4.9, 19.18], [-2.31, -3.26, 21.49], [-4.62, -1.63, 21.49], [-4.62, -6.53, 23.8], [-2.31, -4.9, 23.8], [-2.27, -3.15, 25.94], [-4.68, -1.77, 26.1], [-4.22, -6.22, 28.42], [-1.69, -4.62, 28.34], [-6.93, -9.32, 8.26], [-9.23, -8.01, 7.45], [-4.62, -0.07, 9.87], [-2.31, 1.58, 10.0], [-6.92, -9.79, 12.26], [-9.23, -8.16, 12.26], [-9.23, -6.53, 14.57], [-2.31, 1.63, 14.57], [-6.92, -9.79, 16.88], [-9.23, -8.16, 16.88], [-4.62, -0.0, 19.18], [-2.31, 1.63, 19.18], [-6.92, -9.79, 21.49], [-9.23, -8.16, 21.49], [-4.62, -0.0, 23.8], [-2.31, 1.63, 23.8], [-6.89, -9.73, 26.1], [-9.11, -7.97, 26.25], [-4.5, -0.46, 28.58], [-2.24, 1.34, 28.12], [-11.54, -2.79, 8.26], [-4.62, -8.01, 7.45], [-9.23, 6.46, 9.87], [-11.54, -4.95, 10.0], [-11.54, -3.26, 12.26], [-4.62, -8.16, 12.26], [-4.62, -6.53, 14.57], [-11.54, -4.9, 14.57], [-11.54, -3.26, 16.88], [-4.62, -8.16, 16.88], [0.0, 0.0, 19.18], [-11.54, -4.9, 19.18], [-11.54, -3.26, 21.49], [-4.62, -8.16, 21.49], [0.0, 0.0, 23.8], [-11.54, -4.9, 23.8], [-11.56, -3.1, 25.97], [-4.63, -7.98, 26.21], [-9.4, 5.95, 28.65], [-11.79, -4.05, 28.73], [-7.05, -0.72, 40.55], [-2.73, -0.87, 40.2], [-5.25, 0.82, 40.0], [-6.9, -3.32, 40.11], [-6.89, -11.28, 39.81], [-5.02, -1.69, 39.58], [-4.24, 2.39, 38.33], [-6.93, -0.95, 38.07], [-1.26, -0.75, 37.79], [-4.03, -0.16, 37.7], [-5.33, -3.21, 37.46], [-6.89, -11.44, 37.2], [-4.95, -12.22, 36.02], [-4.21, 2.4, 35.79], [-5.48, -0.66, 35.52], [-5.93, -9.9, 35.44], [-2.58, 0.11, 35.14], [-5.32, -3.22, 34.9], [-4.53, 0.91, 33.78], [-4.96, -12.2, 33.5], [-7.38, -10.38, 33.2], [-4.38, -1.62, 33.14], [-6.77, 0.19, 32.84], [-2.55, 0.15, 32.58], [-0.66, -0.72, 31.32], [-4.55, 0.94, 31.31], [-5.63, -2.25, 30.8], [-6.3, -11.32, 30.75], [-2.98, -1.41, 30.7], [-6.64, 0.03, 30.28], [-5.89, -5.62, 40.55], [-10.8, 0.76, 40.2], [-4.1, -4.07, 40.0], [-5.75, -8.21, 40.11], [-1.12, -3.12, 39.81], [-3.87, -6.58, 39.58], [-3.09, -2.5, 38.33], [-5.77, -5.84, 38.07], [-9.33, 0.88, 37.79], [-2.87, -5.05, 37.7], [-4.18, -8.1, 37.46], [-10.35, 3.24, 37.2], [-8.42, 2.47, 36.02], [-3.06, -2.49, 35.79], [-4.33, -5.55, 35.52], [-9.39, 4.79, 35.44], [-10.66, 1.75, 35.14], [-4.14, -8.13, 34.93], [-3.38, -3.99, 33.76], [-8.4, 2.48, 33.49], [-1.61, -2.23, 33.19], [-3.19, -6.51, 33.19], [-5.64, -4.75, 32.84], [-10.65, 1.8, 32.55], [-8.66, 0.98, 31.43], [-3.43, -3.98, 31.24], [-4.57, -7.14, 30.99], [-9.65, 3.29, 30.75], [-10.99, 0.29, 30.65], [-5.5, -4.84, 30.27], [-8.2, 4.17, 40.55], [-8.49, -9.03, 40.2], [-11.02, -7.33, 40.0], [-8.06, 1.58, 40.11], [-8.04, -6.38, 39.81], [-6.18, 3.21, 39.58], [-10.01, -5.76, 38.33], [-8.08, 3.95, 38.07], [-7.03, -8.91, 37.79], [-9.8, -8.32, 37.7], [-6.49, 1.69, 37.46], [-8.04, -6.55, 37.2], [-6.11, -7.32, 36.02], [-9.98, -5.76, 35.79], [-6.64, 4.24, 35.52], [-7.08, -5.0, 35.44], [-8.36, -8.04, 35.16], [-6.47, 1.68, 34.91], [-10.3, -7.23, 33.77], [-6.09, -7.37, 33.52], [-8.53, -5.45, 33.19], [-5.57, 3.26, 33.08], [-7.97, 5.11, 32.9], [-8.37, -8.04, 32.62], [-6.38, -8.85, 31.39], [-10.32, -7.05, 31.32], [-6.87, 2.62, 30.63], [-7.26, -6.54, 31.01], [-8.68, -9.52, 30.67], [-7.78, 4.94, 30.42], [-4.74, -10.51, 40.55], [-9.65, -4.13, 40.2], [-12.17, -2.44, 40.0], [-9.21, 6.47, 40.11], [-9.2, -1.49, 39.81], [-11.95, -4.95, 39.58], [-11.17, -0.87, 38.33], [-4.62, -10.74, 38.07], [-8.18, -4.01, 37.79], [-10.95, -3.42, 37.7], [-12.26, -6.47, 37.46], [-9.19, -1.65, 37.2], [-7.26, -2.43, 36.02], [-11.13, -0.86, 35.79], [-12.41, -3.92, 35.52], [-8.24, -0.11, 35.44], [-9.49, -3.15, 35.1], [-12.24, -6.48, 34.92], [-11.43, -2.36, 33.74], [-7.24, -2.44, 33.46], [-9.67, -0.57, 33.22], [-11.3, -4.88, 33.11], [-4.45, -9.61, 32.86], [-9.5, -3.15, 32.47], [-7.48, -3.88, 31.33], [-11.44, -2.21, 31.2], [-12.74, -5.57, 30.94], [-8.46, -1.53, 30.93], [-9.76, -4.62, 30.48], [-4.35, -9.69, 30.38]], "relaxed_positions_A": [[-6.93, -2.79, 8.26], [-9.23, -1.49, 7.45], [-9.23, -6.6, 9.87], [-6.93, -4.95, 10.0], [-6.92, -3.26, 12.26], [-9.23, -1.63, 12.26], [-9.23, 0.0, 14.57], [-6.92, -4.9, 14.57], [-6.92, -3.26, 16.88], [-9.23, -1.63, 16.88], [-9.23, -6.53, 19.18], [-6.92, -4.9, 19.18], [-6.92, -3.26, 21.49], [-9.23, -1.63, 21.49], [-9.23, -6.53, 23.8], [-6.92, -4.9, 23.8], [-7.01, -3.4, 26.2], [-9.19, -1.6, 26.12], [-10.39, -8.33, 28.83], [-7.62, -4.94, 28.6], [-6.93, 3.73, 8.26], [-9.23, 5.04, 7.45], [-9.23, -0.07, 9.87], [-6.93, 1.58, 10.0], [-6.92, 3.26, 12.26], [-9.23, 4.9, 12.26], [-9.23, 6.53, 14.57], [-6.92, 1.63, 14.57], [-6.92, 3.26, 16.88], [-9.23, 4.9, 16.88], [-9.23, 0.0, 19.18], [-6.92, 1.63, 19.18], [-6.92, 3.26, 21.49], [-9.23, 4.9, 21.49], [-9.23, 0.0, 23.8], [-6.92, 1.63, 23.8], [-6.75, 3.46, 25.84], [-9.15, 4.86, 26.0], [-8.76, -0.11, 28.51], [-6.46, 1.63, 28.08], [-2.31, -2.79, 8.26], [-4.62, -1.49, 7.45], [-4.62, -6.6, 9.87], [-2.31, -4.95, 10.0], [-2.31, -3.26, 12.26], [-4.62, -1.63, 12.26], [-4.62, 0.0, 14.57], [-2.31, -4.9, 14.57], [-2.31, -3.26, 16.88], [-4.62, -1.63, 16.88], [-4.62, -6.53, 19.18], [-2.31, -4.9, 19.18], [-2.31, -3.26, 21.49], [-4.62, -1.63, 21.49], [-4.62, -6.53, 23.8], [-2.31, -4.9, 23.8], [-2.31, -3.15, 25.97], [-4.7, -1.75, 26.09], [-4.23, -6.16, 28.43], [-1.6, -4.61, 28.34], [-6.93, -9.32, 8.26], [-9.23, -8.01, 7.45], [-4.62, -0.07, 9.87], [-2.31, 1.58, 10.0], [-6.92, -9.79, 12.26], [-9.23, -8.16, 12.26], [-9.23, -6.53, 14.57], [-2.31, 1.63, 14.57], [-6.92, -9.79, 16.88], [-9.23, -8.16, 16.88], [-4.62, 0.0, 19.18], [-2.31, 1.63, 19.18], [-6.92, -9.79, 21.49], [-9.23, -8.16, 21.49], [-4.62, 0.0, 23.8], [-2.31, 1.63, 23.8], [-6.92, -9.73, 26.14], [-9.14, -7.97, 26.26], [-4.44, -0.47, 28.62], [-2.14, 1.29, 28.09], [-11.54, -2.79, 8.26], [-4.62, -8.01, 7.45], [-9.23, 6.46, 9.87], [-11.54, -4.95, 10.0], [-11.54, -3.26, 12.26], [-4.62, -8.16, 12.26], [-4.62, -6.53, 14.57], [-11.54, -4.9, 14.57], [-11.54, -3.26, 16.88], [-4.62, -8.16, 16.88], [0.0, 0.0, 19.18], [-11.54, -4.9, 19.18], [-11.54, -3.26, 21.49], [-4.62, -8.16, 21.49], [0.0, 0.0, 23.8], [-11.54, -4.9, 23.8], [-11.59, -3.06, 25.97], [-4.65, -7.96, 26.21], [-9.09, 6.11, 28.53], [-11.8, -4.05, 28.73], [-7.02, -0.78, 40.57], [-2.7, -0.93, 40.22], [-5.23, 0.76, 40.02], [-6.88, -3.38, 40.13], [-6.86, -11.34, 39.83], [-5.0, -1.75, 39.6], [-4.22, 2.33, 38.35], [-6.9, -1.01, 38.09], [-1.23, -0.81, 37.81], [-4.0, -0.22, 37.73], [-5.31, -3.27, 37.49], [-6.86, -11.5, 37.23], [-4.93, -12.28, 36.04], [-4.19, 2.34, 35.81], [-5.46, -0.72, 35.54], [-5.91, -9.96, 35.46], [-2.56, 0.05, 35.15], [-5.3, -3.27, 34.92], [-4.51, 0.87, 33.79], [-4.96, -12.27, 33.53], [-7.36, -10.4, 33.22], [-4.36, -1.65, 33.17], [-6.76, 0.15, 32.83], [-2.56, 0.14, 32.56], [-0.69, -0.71, 31.31], [-4.56, 0.98, 31.33], [-5.69, -2.19, 30.89], [-6.31, -11.29, 30.73], [-2.99, -1.48, 30.71], [-6.66, 0.08, 30.28], [-5.87, -5.68, 40.57], [-10.78, 0.7, 40.22], [-4.07, -4.13, 40.02], [-5.73, -8.27, 40.13], [-1.1, -3.18, 39.83], [-3.85, -6.65, 39.6], [-3.07, -2.56, 38.35], [-5.75, -5.9, 38.09], [-9.31, 0.82, 37.81], [-2.85, -5.11, 37.73], [-4.15, -8.16, 37.49], [-10.32, 3.18, 37.23], [-8.39, 2.41, 36.04], [-3.03, -2.55, 35.81], [-4.31, -5.61, 35.54], [-9.37, 4.73, 35.46], [-10.64, 1.7, 35.14], [-4.12, -8.19, 34.95], [-3.37, -4.02, 33.78], [-8.38, 2.44, 33.54], [-1.6, -2.22, 33.22], [-3.19, -6.54, 33.2], [-5.65, -4.78, 32.85], [-10.65, 1.81, 32.57], [-8.68, 1.0, 31.47], [-3.47, -4.04, 31.28], [-4.59, -7.1, 30.99], [-9.72, 3.3, 30.71], [-10.98, 0.28, 30.67], [-5.56, -4.8, 30.26], [-8.18, 4.11, 40.57], [-8.47, -9.09, 40.22], [-11.0, -7.39, 40.02], [-8.03, 1.52, 40.13], [-8.02, -6.44, 39.83], [-6.15, 3.15, 39.6], [-9.99, -5.82, 38.35], [-8.06, 3.89, 38.09], [-7.0, -8.97, 37.81], [-9.77, -8.38, 37.73], [-6.46, 1.63, 37.49], [-8.02, -6.61, 37.23], [-6.08, -7.38, 36.04], [-9.96, -5.82, 35.81], [-6.61, 4.18, 35.54], [-7.06, -5.06, 35.46], [-8.34, -8.1, 35.19], [-6.44, 1.62, 34.94], [-10.28, -7.27, 33.79], [-6.06, -7.39, 33.54], [-8.52, -5.46, 33.21], [-5.53, 3.21, 33.12], [-7.96, 5.04, 32.88], [-8.34, -8.05, 32.67], [-6.37, -8.83, 31.42], [-10.33, -7.12, 31.33], [-6.96, 2.67, 30.79], [-7.3, -6.53, 31.01], [-8.64, -9.52, 30.69], [-7.84, 4.97, 30.42], [-4.72, -10.57, 40.57], [-9.62, -4.19, 40.22], [-12.15, -2.5, 40.02], [-9.19, 6.41, 40.13], [-9.17, -1.55, 39.83], [-11.92, -5.01, 39.6], [-11.14, -0.93, 38.35], [-4.6, -10.8, 38.09], [-8.16, -4.07, 37.81], [-10.93, -3.48, 37.73], [-12.23, -6.53, 37.49], [-9.17, -1.71, 37.23], [-7.24, -2.49, 36.04], [-11.11, -0.92, 35.81], [-12.38, -3.98, 35.54], [-8.21, -0.17, 35.46], [-9.48, -3.2, 35.12], [-12.22, -6.54, 34.92], [-11.41, -2.37, 33.76], [-7.23, -2.45, 33.5], [-9.67, -0.56, 33.25], [-11.27, -4.91, 33.13], [-4.44, -9.66, 32.86], [-9.5, -3.15, 32.48], [-7.51, -3.88, 31.35], [-11.47, -2.21, 31.24], [-12.77, -5.53, 31.01], [-8.49, -1.49, 30.94], [-9.78, -4.68, 30.5], [-4.35, -9.65, 30.39]], "largest_force_eV_per_A": 0.063}, "notes_on_the_results": {"warnings": ["The Fermi level has reached r²SCAN's own conduction band, whose carriers hold it back, so the barriers are less sure. The edges are read just behind the relaxed atoms.", "The joined cell has rearranged, moving an atom of Cd in CdTe by 2.2 Å, and another search could end elsewhere."]}, "run_times": ["structure search with the learned potential PET-MAD and D3 (220 atoms): 317 s on 16 vCPUs (AMD EPYC).", "r²SCAN+rVV10 potentials and edges of a bulk crystal in our DFT code (2 atoms): 4 s on 16 vCPUs (AMD EPYC).", "HSE06 band edges of a bulk crystal in our DFT code (2 atoms): 9 s on 16 vCPUs (AMD EPYC).", "r²SCAN+rVV10 relaxation of a slab in our DFT code, 3 runs (100 to 220 atoms): 161 to 1,120 s each on 16 vCPUs (AMD EPYC).", "r²SCAN+rVV10 single point of a slab in our DFT code (220 atoms): 450 s on 60 vCPUs (AMD EPYC).", "r²SCAN+rVV10 single point of a slab in our DFT code, 2 runs (100 to 120 atoms): 146 to 334 s each on 16 vCPUs (AMD EPYC)."]}